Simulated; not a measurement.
{"material": "F-43m AlP(110) on P4₂/mnm MgF₂(100)", "family": "junctions of semiconductors and insulators", "design": {"substrate": "MgF2", "film": "AlP", "fit": 1}, "method": "One abrupt interface between two stoichiometric slabs in vacuum, at 0 K, with the film strained to the substrate. Indices are on the axes of each space group's standard setting. Each crystal was relaxed beforehand in r²SCAN+rVV10 in VASP. The learned potential PET-MAD ranked its faces and endings, and with D3 chose the arrangement, and but for magnetic metals and some other magnets set the film's thinning and inner displacements and each slab's far face, which DFT holds as they are. r²SCAN+rVV10 in our DFT code (PAW, 480 eV, dipole correction) relaxed up to 6 Å on each side of the interface, and the same atoms of each slab alone, for up to three pairs of endings. The values are those of the pair with the highest work of separation less the cost of its two cuts, which is the potential's less what the bare slabs gain in DFT. Band edges are those of the unstrained bulk crystals in HSE06, plus any spin–orbit shift from r²SCAN in VASP, lined up by the atoms' potentials in each slab's middle, and followed to the interface along any field there.", "check_against_measurements": {"summary": "The valence offsets were compared with published measurements on 103 pairs, whatever face was measured, and the conduction offsets on 40, many of them derived from measured gaps. They were 0.91 and 0.93 eV off (root mean square). Half of the valence offsets were within 0.38 eV, but 19 missed by over 1 eV, and the worst by 3.9 eV. Sorted afterwards, those with a face that is said to be made neutral by a partly filled plane, or with a warning of a field, did no better than predicting no change, and those with a gap of over 6 eV were about 1.2 eV off. The work and the dipole are unchecked. About a fifth of the library was added after this comparison: most of its magnets, ordered alloys and semimetals, every crystal of over 24 atoms, and those with Pr, Nd or a noble gas.", "properties": {"valence offset": {"bar": "missed, with a mean error in a change of 0.92 eV, against a bar of 0.35 and 1.76 for predicting no change", "least_change_taken_as_resolved": "0.95 eV"}, "conduction offset": {"bar": "missed, with a mean error in a change of 0.70 eV, against a bar of 0.35 and 1.42 for predicting no change", "least_change_taken_as_resolved": "0.95 eV"}}}, "known_limit": "Our DFT code often warns that a k-mesh, which is shifted off Γ, lacks the crystal's symmetry. For 107 bulk crystals with that warning, the HSE06 gaps were within 0.1 eV of VASP's. Its effect on the slabs is untested.", "warnings": ["Nothing tests how far the two crystals would react in time, or whether this interface could be grown. Other faces, endings or oxygen contents can give very different values."], "caution": "Some of these results are doubtful; see the notes after them.", "substrate": {"formula": "MgF2", "space_group": "P4_2/mnm", "lattice_lengths_A": [4.586, 4.586, 3.027], "face": "(100)", "cells_in_the_ending": 1, "outer_planes_before_relaxing": "F, Mg at 0.9 Å, F at 1.8 Å, F at 2.3 Å", "on_the_relaxed_bare_face": "each element's outermost atom lies at a depth of 0.0 Å for F and 1.0 Å for Mg", "hse06_gap_eV": 9.63, "r2scan_rvv10_gap_without_spin_orbit_coupling_eV": 8.14, "spin_orbit_coupling_included": false, "bare_ionisation_energy_eV": 11.62, "bare_electron_affinity_eV": 1.98}, "film": {"formula": "AlP", "space_group": "F-43m", "lattice_lengths_A": [5.464, 5.464, 5.464], "face": "(110)", "cells_in_the_ending": 1, "outer_planes_before_relaxing": "AlP, AlP at 1.9 Å", "on_the_relaxed_bare_face": "each element's outermost atom lies at a depth of 0.0 Å for P and 0.6 Å for Al", "note": "The lattice lengths are the unstrained crystal's, and the bare levels the strained film's.", "hse06_gap_eV": 2.27, "r2scan_rvv10_gap_without_spin_orbit_coupling_eV": 1.86, "spin_orbit_coupling_included": false, "bare_ionisation_energy_eV": 6.25, "bare_electron_affinity_eV": 3.99}, "fit": "2 cells of AlP(110) on 3 of MgF₂(100), with [001] along [01-1], in 41.6 Å² and 112 atoms; the film is strained by +2.8% and −4.0% in the plane and +0.4% along its normal", "values": {"valence_offset_eV": 5.89, "conduction_offset_eV": -1.48, "work_of_separation_J_per_m2": 0.89, "shortest_distance_across_A": 1.77, "interface_dipole_eV": 0.53, "alignment": "straddling (type I), with the lower conduction edge in AlP and the higher valence edge in AlP"}, "standard_errors": {}, "definitions": {"valence_offset_eV": "The film's valence edge less the substrate's.", "conduction_offset_eV": "The film's conduction edge less the substrate's.", "work_of_separation_J_per_m2": "The energy to part the interface into two relaxed slabs, with the film still strained.", "shortest_distance_across_A": "The shortest distance between an atom of the substrate and one of the film.", "interface_dipole_eV": "How far joining raises the film's levels against the substrate's, from where a common vacuum level puts them."}, "search": ["the learned potential PET-MAD, with D3's dispersion, relaxed 32 placings, and has a work of separation of 0.94 J/m² for this one", "MgF₂ ends, before relaxing and in one cell of its face, in F, Mg at 0.9 Å, F at 1.8 Å, F at 2.3 Å", "AlP ends, before relaxing and in one cell of its face, in AlP, AlP at 1.9 Å"], "other_endings": [], "bonding": "shortest distance across 1.77 Å (Al–F, the film's atom first); contacts within 1.17 times their covalent radii and 0.7 Å of both atoms' shortest: Al–F 4.8 per nm² at 1.77–1.81 Å, P–Mg 4.8 per nm² at 2.62–2.74 Å", "structure": {"cell_A": [[3.027, 4.586, 0.0], [-6.053, 4.586, 0.0], [0.0, 0.0, 50.4]], "symbols": "F Mg F F Mg F F Mg F F Mg F F Mg F F Mg F F Mg F F Mg F F Mg F F Mg F F Mg F F Mg F F Mg F F Mg F F Mg F F Mg F F Mg F F Mg F F Mg F F Mg F F Mg F F Mg F F Mg F F Mg F Al P Al P Al P Al P Al P Al P Al P Al P Al P Al P Al P Al P Al P Al P Al P Al P Al P Al P Al P Al P", "substrate_atoms": 72, "positions_from_the_learned_potential_A": [[-3.03, 6.22, 6.63], [-1.51, 6.82, 7.61], [-3.03, 7.89, 8.46], [-1.51, 5.54, 9.07], [-3.03, 4.59, 9.95], [-4.54, 3.66, 10.84], [-3.03, 5.96, 11.36], [-1.51, 6.88, 12.26], [-3.03, 7.78, 13.16], [-1.51, 5.49, 13.65], [-3.03, 4.59, 14.55], [-4.54, 3.68, 15.46], [-3.03, 5.97, 15.94], [-1.51, 6.88, 16.85], [-3.03, 7.78, 17.75], [-1.51, 5.49, 18.23], [-3.03, 4.59, 19.14], [-4.55, 3.68, 20.05], [-3.04, 5.98, 20.56], [-1.51, 6.88, 21.39], [-2.98, 7.8, 22.45], [-1.44, 5.56, 22.83], [-2.93, 4.61, 23.53], [-4.25, 4.24, 24.85], [-0.0, 1.64, 6.63], [-4.54, 6.82, 7.61], [-0.0, 3.31, 8.46], [-4.54, 5.54, 9.07], [-0.0, 0.0, 9.95], [1.51, 3.66, 10.84], [0.0, 1.37, 11.36], [1.51, 2.29, 12.26], [-0.0, 3.2, 13.16], [-4.54, 5.49, 13.65], [0.0, 0.0, 14.55], [1.51, 3.68, 15.46], [0.0, 1.39, 15.94], [1.51, 2.29, 16.85], [-0.0, 3.2, 17.75], [-4.54, 5.49, 18.23], [0.0, 0.0, 19.14], [1.52, 3.7, 20.08], [0.01, 1.36, 20.59], [1.52, 2.34, 21.45], [0.0, 3.12, 22.45], [-4.5, 5.53, 22.82], [0.05, 0.11, 23.79], [-0.21, 1.59, 25.04], [-0.0, 6.22, 6.63], [-1.51, 2.24, 7.61], [-3.03, 3.31, 8.46], [1.51, 5.54, 9.07], [-0.0, 4.59, 9.95], [-1.51, 3.66, 10.84], [0.0, 5.96, 11.36], [-1.51, 2.29, 12.26], [-3.03, 3.2, 13.16], [1.51, 5.49, 13.65], [-0.0, 4.59, 14.55], [-1.51, 3.68, 15.46], [0.0, 5.97, 15.94], [-1.51, 2.29, 16.85], [-3.03, 3.2, 17.75], [1.51, 5.49, 18.23], [-0.0, 4.59, 19.14], [-1.5, 3.67, 20.09], [0.01, 5.95, 20.54], [-1.52, 2.23, 21.49], [-3.06, 3.21, 22.26], [1.42, 5.34, 22.97], [-0.13, 4.46, 23.92], [-1.71, 3.57, 24.49], [-1.53, 4.35, 43.15], [-0.68, 2.29, 43.77], [-1.3, 1.26, 41.74], [-0.6, 5.85, 41.64], [-1.3, 4.67, 39.7], [-0.6, 2.39, 39.74], [-1.29, 1.25, 37.79], [-0.59, 5.85, 37.79], [-1.29, 4.69, 35.85], [-0.59, 2.41, 35.85], [-1.29, 1.25, 33.91], [-0.59, 5.85, 33.91], [-1.29, 4.69, 31.97], [-0.59, 2.41, 31.97], [-1.32, 1.22, 30.07], [-0.61, 5.83, 30.02], [-1.27, 4.7, 28.02], [-0.59, 2.44, 28.21], [-1.23, 1.14, 26.41], [-0.5, 5.86, 26.11], [-4.55, 6.64, 43.15], [-3.71, 4.59, 43.77], [-4.33, 3.55, 41.74], [-3.62, 8.15, 41.64], [-4.32, 6.97, 39.7], [-3.63, 4.68, 39.74], [-4.32, 3.54, 37.79], [-3.62, 8.14, 37.79], [-4.32, 6.98, 35.85], [-3.62, 4.7, 35.85], [-4.32, 3.54, 33.91], [-3.62, 8.14, 33.91], [-4.32, 6.98, 31.97], [-3.62, 4.7, 31.97], [-4.3, 3.53, 30.04], [-3.6, 8.13, 30.02], [-4.35, 6.95, 28.08], [-3.62, 4.69, 28.09], [-1.5, 7.94, 26.39], [2.25, 3.43, 26.08]], "relaxed_positions_A": [[-3.03, 6.22, 6.63], [-1.51, 6.82, 7.61], [-3.03, 7.89, 8.46], [-1.51, 5.54, 9.07], [-3.03, 4.59, 9.95], [-4.54, 3.66, 10.84], [-3.03, 5.96, 11.36], [-1.51, 6.88, 12.26], [-3.03, 7.78, 13.16], [-1.51, 5.49, 13.65], [-3.03, 4.59, 14.55], [-4.54, 3.68, 15.46], [-3.03, 5.97, 15.94], [-1.51, 6.88, 16.85], [-3.03, 7.78, 17.75], [-1.51, 5.49, 18.23], [-3.03, 4.59, 19.14], [-4.55, 3.67, 20.02], [-3.03, 5.99, 20.54], [-1.51, 6.88, 21.4], [-2.98, 7.81, 22.43], [-1.43, 5.55, 22.82], [-2.92, 4.63, 23.56], [-4.26, 4.21, 24.83], [-0.0, 1.64, 6.63], [-4.54, 6.82, 7.61], [-0.0, 3.31, 8.46], [-4.54, 5.54, 9.07], [-0.0, 0.0, 9.95], [1.51, 3.66, 10.84], [0.0, 1.37, 11.36], [1.51, 2.29, 12.26], [0.0, 3.2, 13.16], [-4.54, 5.49, 13.65], [0.0, 0.0, 14.55], [1.51, 3.68, 15.46], [0.0, 1.39, 15.94], [1.51, 2.29, 16.85], [0.0, 3.2, 17.75], [-4.54, 5.49, 18.23], [0.0, 0.0, 19.14], [1.52, 3.69, 20.05], [0.0, 1.37, 20.58], [1.52, 2.34, 21.46], [0.01, 3.14, 22.43], [-4.49, 5.53, 22.81], [0.07, 0.1, 23.8], [-0.21, 1.58, 25.04], [-0.0, 6.22, 6.63], [-1.51, 2.24, 7.61], [-3.03, 3.31, 8.46], [1.51, 5.54, 9.07], [-0.0, 4.59, 9.95], [-1.51, 3.66, 10.84], [0.0, 5.96, 11.36], [-1.51, 2.29, 12.26], [-3.03, 3.2, 13.16], [1.51, 5.49, 13.65], [0.0, 4.59, 14.55], [-1.51, 3.68, 15.46], [0.0, 5.97, 15.94], [-1.51, 2.29, 16.85], [-3.03, 3.2, 17.75], [1.51, 5.49, 18.23], [0.0, 4.59, 19.14], [-1.5, 3.66, 20.07], [0.02, 5.96, 20.53], [-1.52, 2.23, 21.52], [-3.06, 3.25, 22.23], [1.43, 5.34, 22.95], [-0.1, 4.45, 23.95], [-1.7, 3.53, 24.43], [-1.56, 4.34, 43.18], [-0.71, 2.28, 43.81], [-1.33, 1.25, 41.77], [-0.63, 5.84, 41.67], [-1.33, 4.66, 39.73], [-0.63, 2.38, 39.77], [-1.33, 1.24, 37.82], [-0.62, 5.84, 37.82], [-1.33, 4.68, 35.88], [-0.62, 2.4, 35.88], [-1.33, 1.24, 33.94], [-0.62, 5.84, 33.94], [-1.33, 4.68, 32.0], [-0.62, 2.4, 32.0], [-1.35, 1.21, 30.1], [-0.65, 5.82, 30.04], [-1.3, 4.7, 28.04], [-0.63, 2.43, 28.23], [-1.26, 1.16, 26.41], [-0.54, 5.85, 26.11], [-4.59, 6.63, 43.18], [-3.74, 4.58, 43.81], [-4.36, 3.54, 41.77], [-3.66, 8.13, 41.67], [-4.36, 6.95, 39.73], [-3.66, 4.67, 39.77], [-4.35, 3.53, 37.82], [-3.65, 8.13, 37.82], [-4.35, 6.97, 35.88], [-3.65, 4.69, 35.88], [-4.35, 3.53, 33.94], [-3.65, 8.13, 33.94], [-4.35, 6.97, 32.0], [-3.65, 4.69, 32.0], [-4.33, 3.53, 30.07], [-3.64, 8.12, 30.04], [-4.38, 6.96, 28.1], [-3.65, 4.69, 28.1], [-1.53, 7.94, 26.4], [2.21, 3.43, 26.07]], "largest_force_eV_per_A": 0.043}, "notes_on_the_results": {"warnings": ["The joined cell has rearranged, moving an atom of F in MgF₂ by 2.8 Å, and another search could end elsewhere.", "The crystals have begun to react or mix, and the values include that. These atoms have lost at least half of their shortest bonds to their own crystal, and are bonded to the other: 1 F of MgF₂ (from Mg to Al)."]}, "run_times": ["structure search with the learned potential PET-MAD and D3 (112 atoms): 696 s on 16 vCPUs (AMD EPYC).", "r²SCAN+rVV10 potentials and edges of a bulk crystal in our DFT code, 2 runs (2 to 6 atoms): 3 to 12 s each on 16 vCPUs (AMD EPYC).", "HSE06 band edges of a bulk crystal in our DFT code, 2 runs (2 to 6 atoms): 4 to 5 s each on 16 vCPUs (AMD EPYC, Intel Xeon).", "r²SCAN+rVV10 relaxation of a slab in our DFT code, 3 runs (40 to 112 atoms): 37 to 297 s each on 16 vCPUs (Intel Xeon).", "r²SCAN+rVV10 single point of a slab in our DFT code, 3 runs (40 to 112 atoms): 12 to 163 s each on 16 vCPUs (AMD EPYC, Intel Xeon)."]}